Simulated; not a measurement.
{"material": "amorphous Sb₂₂Se₇₈", "family": "chalcogenide glasses", "design": {"Ge": 0, "As": 0, "Sb": 22, "Si": 0, "Ga": 0, "chalcogens": {"Se": 100}}, "nominal_atomic_percent": {"Sb": 22, "Se": 78.0}, "method": "One small cell of this glass. Two learned potentials were used, both NEPs fitted to r²SCAN-D3. The second is the first, fitted further with 1,739 structures of Sb with S, Se or Te. The second quenched this cell from the melt, at the density of its own larger glasses. The first's quench, which is also among the runs, only gave the glass's own record its density. r²SCAN-D3 in the DFT code relaxed the atoms without spin, with the volume held, and HSE06 was run on the result. A gap lies between a cell's highest filled and lowest empty levels at Γ. The gap without tail states leaves about four orbitals per hundred atoms out of each band. The formation energy is from the elements' crystals, with no correction. The quench is many orders of magnitude faster than any real melt's, and the glass has no hydrogen or pores, so a deposited film may be denser or lighter. This composition may crystallise or unmix when it is really melted. The potentials' structures are approximate, which can leave the gaps a little too narrow, and the second's haven't been compared with measurements. No glass with Sb and without Ge was compared with measurements.", "check_against_measurements": "None of these values has been checked against measurements.", "atoms_in_the_cell": {"Sb": 18, "Se": 63}, "shows_crystalline_order": false, "formation_energy_ev_per_atom": -0.054, "r2scan_gap_ev": null, "r2scan_gap_without_tail_states_ev": 1.529, "hse06_gap_ev": null, "hse06_gap_without_tail_states_ev": 2.022, "relaxation": {"converged": true, "largest_force_left_ev_per_angstrom": 0.027}, "structure_from_the_learned_potential": {"cubic_cell_side_angstrom": 13.643, "positions_angstrom": {"Sb": [[0.891, 1.727, 0.187], [9.905, 3.467, 3.917], [0.252, 9.078, 3.141], [6.919, 6.649, 5.192], [3.441, 6.335, 0.714], [5.543, 0.327, 10.811], [0.09, 8.041, 13.024], [7.507, 0.364, 2.606], [5.684, 12.08, 5.696], [2.399, 10.653, 11.434], [10.882, 9.843, 10.197], [12.842, 2.036, 10.602], [3.537, 0.776, 3.162], [10.492, 7.811, 4.55], [2.673, 8.42, 8.111], [0.466, 5.646, 4.615], [11.352, 11.027, 13.632], [10.783, 1.321, 7.365]], "Se": [[5.405, 12.851, 13.282], [13.242, 1.479, 8.108], [2.319, 13.25, 6.614], [11.148, 1.019, 4.144], [9.502, 4.644, 13.213], [2.928, 10.873, 8.901], [10.523, 1.034, 13.13], [8.722, 6.257, 3.318], [7.966, 10.496, 2.626], [3.941, 3.818, 1.202], [13.161, 11.51, 3.792], [13.635, 3.378, 3.346], [9.963, 3.38, 8.794], [6.185, 5.338, 11.858], [6.14, 5.936, 9.576], [0.527, 8.746, 6.597], [3.079, 4.061, 10.971], [7.846, 8.881, 8.147], [6.819, 11.813, 10.07], [3.814, 6.385, 3.349], [1.946, 13.376, 1.408], [3.832, 2.675, 12.755], [0.865, 6.113, 0.985], [13.134, 10.699, 7.388], [8.007, 12.614, 8.226], [10.069, 9.024, 12.525], [4.434, 3.783, 5.442], [3.385, 4.891, 7.255], [4.76, 9.582, 1.014], [3.517, 8.659, 3.994], [4.436, 8.846, 6.173], [7.679, 1.797, 11.201], [11.505, 5.201, 12.038], [2.849, 1.182, 8.281], [7.719, 2.742, 9.078], [1.09, 4.587, 6.916], [6.893, 0.683, 5.102], [2.273, 8.059, 11.54], [11.752, 5.821, 5.677], [0.972, 10.049, 0.837], [11.729, 4.097, 2.127], [10.708, 6.201, 10.039], [6.838, 8.693, 1.556], [11.691, 11.052, 5.575], [4.236, 11.946, 3.539], [7.553, 10.234, 4.93], [1.611, 1.062, 4.925], [8.064, 6.437, 12.727], [9.388, 12.621, 12.897], [8.175, 2.809, 2.111], [11.609, 8.224, 2.206], [6.696, 4.125, 5.891], [1.023, 0.478, 11.553], [6.137, 8.267, 9.7], [9.817, 12.965, 3.252], [0.721, 4.24, 11.017], [12.396, 7.767, 9.637], [12.314, 0.4, 0.864], [12.741, 11.233, 11.385], [5.163, 10.624, 12.516], [5.169, 1.221, 8.119], [10.131, 13.101, 9.097], [8.681, 6.902, 7.187]]}}, "structure_relaxed_by_dft": {"cubic_cell_side_angstrom": 13.643, "positions_angstrom": {"Sb": [[0.888, 1.75, 0.179], [9.779, 3.406, 4.073], [0.059, 9.251, 3.377], [6.798, 6.652, 5.072], [3.215, 6.323, 0.927], [5.421, 13.346, 10.369], [0.092, 7.908, 13.193], [7.365, 0.461, 2.367], [5.572, 12.083, 5.584], [2.487, 10.57, 11.561], [10.911, 9.787, 10.288], [13.114, 2.705, 10.544], [3.739, 0.54, 2.792], [10.327, 7.95, 4.451], [2.748, 8.329, 8.111], [0.277, 5.826, 4.427], [11.71, 11.205, 13.509], [10.475, 1.935, 7.825]], "Se": [[5.838, 12.457, 13.142], [13.051, 1.977, 8.056], [2.318, 13.353, 6.402], [10.375, 0.891, 4.652], [9.268, 4.485, 13.288], [3.014, 10.763, 9.024], [10.763, 1.216, 13.017], [8.664, 6.327, 3.245], [7.934, 10.652, 2.604], [4.435, 3.988, 1.008], [13.234, 11.8, 3.713], [13.37, 3.39, 3.654], [9.803, 2.996, 10.121], [5.984, 5.59, 11.995], [6.418, 5.883, 9.711], [0.406, 8.592, 7.026], [3.399, 3.792, 10.744], [7.72, 8.945, 8.15], [7.33, 11.582, 9.762], [3.566, 6.161, 3.537], [1.971, 13.231, 1.101], [3.612, 2.688, 12.833], [0.713, 5.644, 0.681], [13.27, 10.816, 7.381], [8.489, 12.286, 7.843], [9.974, 9.356, 12.649], [4.495, 3.484, 5.517], [3.471, 5.151, 6.959], [4.804, 9.367, 0.865], [3.384, 8.569, 4.025], [4.412, 8.888, 6.083], [7.01, 1.381, 11.53], [11.236, 5.345, 12.418], [2.985, 1.085, 8.164], [7.485, 2.749, 9.638], [1.166, 4.928, 6.774], [6.563, 0.714, 4.833], [2.217, 8.015, 11.575], [11.674, 6.109, 5.713], [1.463, 9.461, 1.177], [11.571, 3.94, 2.242], [10.983, 5.78, 10.052], [6.868, 8.728, 1.693], [11.881, 11.077, 5.511], [4.146, 11.73, 3.45], [7.584, 10.458, 4.908], [1.963, 1.216, 4.636], [7.782, 6.34, 13.274], [9.759, 12.69, 12.727], [7.843, 2.989, 2.375], [11.561, 8.354, 2.172], [6.613, 4.26, 6.149], [1.048, 0.864, 11.365], [5.788, 8.121, 9.335], [9.776, 13.262, 2.788], [1.272, 4.701, 10.541], [12.403, 7.65, 9.99], [12.379, 0.415, 0.891], [13.02, 11.114, 11.165], [5.321, 10.317, 12.371], [5.35, 1.219, 8.142], [10.555, 13.111, 8.584], [8.506, 7.008, 7.067]]}}, "notes_on_the_results": {"why_null": "Values of r2scan_gap_ev and hse06_gap_ev that aren't known to be sound are left out."}, "run_times": ["the first learned potential's quench at 0.5 K/ps in LAMMPS, 4 melts to a run, 4 runs (400 atoms): 4,242 to 4,495 s each on 4 vCPUs (Intel Xeon).", "the second learned potential's quench at 0.5 K/ps in LAMMPS, 16 melts to a run: 5,862 s on 16 vCPUs (AMD EPYC).", "the second learned potential's quench of small cells in LAMMPS, 6 cells to a run: 84 s on 8 vCPUs (Intel Xeon).", "r²SCAN-D3 relaxation of the atoms in the DFT code, 6 cells to a run: 443 s on 16 vCPUs (Intel Xeon).", "HSE06 single point, 6 cells to a run: 207 s on 16 vCPUs (Intel Xeon).", "r²SCAN-D3 single point, 6 cells to a run: 95 s on 16 vCPUs (Intel Xeon)."]}